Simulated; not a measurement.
{"material": "amorphous Ge₂₉Sb₂₄Te₄₇", "family": "chalcogenide glasses", "design": {"Ge": 29, "As": 0, "Sb": 24, "Si": 0, "Ga": 0, "chalcogens": {"Te": 100}}, "nominal_atomic_percent": {"Ge": 29, "Sb": 24, "Te": 47.0}, "method": "One small cell of this glass, which a learned potential quenched from the melt. r²SCAN-D3 in the DFT code relaxed the atoms without spin, in a cell whose volume the potential had set, and HSE06 was run on the result. A gap lies between a cell's highest filled and lowest empty levels at Γ. The gap without tail states leaves about four orbitals per hundred atoms out of each band. The formation energy is from the elements' crystals, with no correction. The quench is many orders of magnitude faster than any real melt's, and the glass has no hydrogen or pores, so a deposited film may be denser or lighter. This composition may crystallise or unmix when it is really melted. In tests r²SCAN-D3 lowered the potential's resting cells by 20 to 75 meV/atom, so the potential's structures are approximate.", "check_against_measurements": "None of these values has been checked against measurements.", "atoms_in_the_cell": {"Ge": 24, "Sb": 20, "Te": 39}, "shows_crystalline_order": false, "formation_energy_ev_per_atom": 0.045, "r2scan_gap_ev": 0.409, "r2scan_gap_without_tail_states_ev": 0.902, "hse06_gap_ev": 0.566, "hse06_gap_without_tail_states_ev": 1.129, "relaxation": {"converged": true, "steps": 17, "energy_change_ev": -2.155, "largest_force_left_ev_per_angstrom": 0.03}, "structure_from_the_learned_potential": {"cubic_cell_side_angstrom": 13.84, "positions_angstrom": {"Ge": [[5.817, 8.211, 7.922], [3.558, 5.38, 10.183], [3.879, 8.751, 6.348], [4.989, 3.206, 10.819], [8.563, 6.327, 1.501], [11.658, 8.84, 3.355], [4.543, 5.152, 3.631], [8.172, 5.314, 9.738], [5.563, 10.923, 2.536], [0.558, 1.82, 11.889], [2.171, 5.759, 4.067], [4.494, 11.438, 9.126], [1.563, 0.447, 9.862], [11.417, 9.253, 9.342], [8.565, 9.06, 5.352], [7.488, 2.865, 4.4], [7.512, 13.513, 13.252], [10.333, 1.496, 6.623], [9.628, 10.179, 13.6], [8.089, 7.617, 8.893], [6.92, 13.822, 7.045], [6.175, 2.855, 0.892], [11.494, 8.963, 0.823], [12.129, 2.446, 8.356]], "Sb": [[4.282, 12.645, 4.87], [6.623, 6.043, 5.076], [2.403, 4.66, 0.519], [13.39, 8.711, 5.581], [4.512, 1.265, 6.602], [6.372, 8.569, 12.257], [13.695, 6.159, 11.332], [1.697, 9.594, 3.804], [1.914, 6.883, 6.495], [3.292, 13.204, 0.583], [12.953, 11.816, 12.027], [12.251, 3.969, 3.855], [1.221, 3.249, 3.593], [8.494, 11.661, 10.057], [2.181, 13.781, 3.228], [10.631, 3.185, 12.365], [1.6, 3.145, 6.52], [9.054, 9.011, 11.085], [6.962, 3.435, 8.215], [12.643, 11.541, 5.825]], "Te": [[1.187, 4.189, 9.721], [6.912, 5.687, 12.013], [3.517, 10.394, 0.886], [8.708, 3.381, 2.027], [2.709, 11.195, 6.714], [3.436, 2.398, 12.943], [0.353, 0.722, 7.435], [1.535, 11.769, 10.524], [10.763, 4.849, 10.068], [9.939, 12.746, 0.049], [12.911, 4.679, 6.536], [11.809, 1.068, 10.827], [0.037, 8.303, 9.32], [1.092, 7.284, 2.211], [8.492, 0.998, 8.95], [7.384, 2.131, 12.225], [10.879, 6.541, 0.099], [13.746, 9.49, 13.48], [4.848, 5.554, 7.339], [9.194, 3.987, 6.353], [5.182, 5.629, 1.136], [6.094, 11.842, 11.772], [4.616, 2.485, 3.611], [6.963, 11.138, 7.623], [4.191, 0.826, 9.496], [6.122, 13.67, 1.633], [4.249, 8.76, 9.941], [11.35, 11.748, 8.514], [8.293, 0.252, 4.819], [7.571, 9.269, 1.159], [5.189, 8.439, 4.087], [9.818, 6.966, 3.876], [2.524, 6.744, 12.408], [11.946, 1.253, 4.275], [13.294, 3.819, 13.493], [10.274, 10.971, 4.259], [0.072, 11.778, 2.952], [0.188, 13.743, 13.829], [10.2, 7.918, 7.306]]}}, "structure_relaxed_by_dft": {"cubic_cell_side_angstrom": 13.84, "positions_angstrom": {"Ge": [[5.905, 8.107, 7.817], [3.453, 5.12, 10.193], [4.087, 8.662, 6.113], [4.355, 2.882, 11.237], [8.39, 6.698, 1.637], [11.805, 9.051, 3.258], [4.512, 5.223, 3.646], [8.265, 5.256, 9.756], [5.614, 10.923, 2.186], [0.343, 1.905, 12.212], [2.124, 5.718, 4.189], [4.571, 11.4, 9.118], [1.497, 0.524, 10.044], [11.598, 9.037, 9.646], [8.914, 9.011, 5.513], [7.424, 3.1, 4.421], [7.31, 13.809, 12.967], [10.262, 1.059, 6.112], [9.695, 10.89, 13.265], [8.213, 7.532, 8.827], [6.802, 0.027, 7.106], [6.049, 3.036, 1.054], [11.303, 9.395, 0.742], [11.927, 2.074, 8.111]], "Sb": [[4.389, 12.73, 4.771], [6.66, 5.908, 5.016], [2.282, 4.874, 0.642], [13.576, 8.589, 5.529], [4.449, 1.397, 6.432], [6.237, 8.745, 12.346], [13.622, 6.317, 11.434], [1.868, 9.409, 3.787], [2.008, 6.916, 6.62], [3.001, 12.983, 0.398], [13.082, 11.716, 12.017], [12.284, 3.983, 3.909], [1.235, 3.2, 3.681], [8.632, 11.468, 9.952], [2.15, 13.683, 3.122], [10.715, 3.033, 12.322], [1.661, 3.114, 6.614], [8.872, 8.807, 11.048], [7.348, 3.289, 8.088], [12.924, 11.426, 6.026]], "Te": [[0.924, 4.064, 9.985], [6.809, 5.747, 11.888], [3.596, 10.153, 0.602], [8.567, 3.592, 2.003], [3.009, 11.058, 6.721], [2.985, 2.288, 13.424], [0.468, 0.627, 7.413], [1.665, 11.719, 10.517], [10.875, 4.881, 10.154], [9.694, 13.466, 0.236], [13.002, 4.528, 6.685], [11.837, 0.981, 10.738], [0.26, 8.174, 9.347], [0.92, 7.158, 2.311], [8.461, 0.892, 9.11], [6.924, 2.643, 12.149], [10.451, 7.028, 13.795], [13.696, 9.345, 13.428], [5.025, 5.496, 7.314], [9.548, 3.727, 6.306], [5.039, 5.818, 1.141], [6.303, 11.745, 11.67], [4.597, 2.538, 3.633], [6.961, 10.993, 7.639], [4.188, 0.774, 9.629], [5.834, 13.678, 1.268], [4.331, 8.729, 9.842], [11.724, 11.498, 8.637], [7.926, 0.313, 4.686], [7.779, 9.68, 1.007], [5.749, 8.707, 4.079], [10.041, 7.113, 3.828], [2.563, 6.657, 12.293], [11.845, 1.227, 3.944], [12.973, 3.822, 0.056], [10.475, 11.106, 4.515], [0.293, 11.568, 2.953], [13.65, 13.647, 0.17], [10.477, 7.729, 7.476]]}}, "run_times": ["a learned potential's quench at 0.5 K/ps in LAMMPS, 4 melts to a run, 4 runs (400 atoms): 8,919 to 9,056 s each on 4 vCPUs (AMD EPYC).", "a learned potential's quench of 6 small cells in LAMMPS (83 atoms): 230 s on 4 vCPUs (AMD EPYC).", "r²SCAN-D3 relaxation, 6 runs (83 atoms): 94 to 414 s each on 16 vCPUs (AMD EPYC).", "r²SCAN-D3 single point, 6 runs (83 atoms): 10 to 18 s each on 16 vCPUs (AMD EPYC, Intel Xeon).", "HSE06 single point, 6 runs (83 atoms): 29 to 110 s each on 16 vCPUs (AMD EPYC, Intel Xeon)."]}